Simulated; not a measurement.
{"property": "how strain changes a point defect's energies", "host": "anatase TiO2", "formula": "TiO2", "defect": "Al on a site of Ti paired with F on a site of O", "symbol": "Al_Ti–F_O", "method": "Plane-wave PAW DFT, in a supercell of 162 sites with one k-point away from Γ, Gaussian smearing of 0.01 eV and no symmetry, at 0 K and without vibrations, dispersion or spin–orbit coupling. Each charge starts from its own lowest site, structure and spin, which a search of many sites, rebonded shapes and random moves had found in r²SCAN and HSE06, without strain and with an older build. HSE06 relaxed the atoms to 0.005 eV/Å without strain, and to 0.01 at each strain of the series. DD-r²SCAN and r²SCAN each moved the atoms again, without strain. Each method has its own lattice and elastic constants, and its cutoff's middle is 510 eV in HSE06, 570 eV in DD-r²SCAN and 570 eV in r²SCAN. DD-r²SCAN is a dielectric-dependent global hybrid on r²SCAN, whose 16.6% of exact exchange is the inverse of r²SCAN's optical permittivity. Each relaxed cell was searched for lower electronic states. A strained one starts from the unstrained structure and magnetic order, so another form may come lower under strain. Dipoles come from the stress less the perfect supercell's, averaged over the defect's own symmetry.", "known_error": "Against measurements, and as a share of their mean size, HSE06 missed the volumes of 12 dopants in Si, Ge, GaAs and diamond by 20% on average, the pressure shifts of 16 levels in Si, Ge, GaAs and InP by 19%, and the traceless dipoles of 6 defects in Si and diamond by 26%, with every clear sign right. Most of those levels' shifts are largely the band's own. No other host was checked, and so no oxide or nitride.", "definitions": "Strain and stress are positive in tension. The conventional cell's a lies along x and its b in the plane of x and y, and tensors are listed as xx, yy, zz, yz, xz and xy. The elastic dipole is minus the formation energy's slope in the strain, with the atoms' chemical potentials fixed. The relaxation volume is that energy's slope in the pressure, where 1 Å³ is 6.24 meV/GPa. It's the crystal's change of volume at a fixed number of sites. An atom's listed neighbours are only its nearest, and may leave out bonds that are over about a tenth longer. Under biaxial strain the crystal is a film on the named plane with a free face, and under uniaxial stress a bar along the named direction with free sides, both by linear elasticity. Slopes are for the printed orientation under each equivalent plane or direction. The series takes at each sign the one that lowers the energy most, as if the defect could turn. The values hold only for the printed form and its copies under the host's symmetry. Any form on an unlike site or along an unlike bond wasn't strained, though it can lie close in energy and have slopes of the other sign.", "notes": ["This host's static permittivity grows quickly under tension, and its inverse is extrapolated linearly, so charged states' values there are less sure.", "By the search it can also take the charge +1, at which it wasn't strained."], "host_crystal": {"space_group": "I4_1/amd", "a_b_c_Å": {"HSE06": [3.759, 3.759, 9.586], "DD-r²SCAN": [3.758, 3.758, 9.541], "r²SCAN": [3.777, 3.777, 9.581]}, "volume_per_atom_Å3": {"HSE06": 11.29, "DD-r²SCAN": 11.23, "r²SCAN": 11.39}, "bulk_modulus_GPa": {"HSE06": 201, "DD-r²SCAN": 204, "r²SCAN": 189}, "elastic_constants_in_HSE06_GPa": {"C11": 371, "C12": 164, "C13": 159, "C33": 227, "C44": 53, "C66": 67}, "band_gap_eV": {"HSE06": 3.71, "DD-r²SCAN": 4.0, "r²SCAN": 2.52}, "gap_under_pressure_meV_per_GPa": {"HSE06": -1.3, "DD-r²SCAN": -1.5, "r²SCAN": -3.4}}, "states": [{"charge": 0, "net_spin_μB": 0, "structure_in_HSE06": {"point_group_within_0.1_Å": "m", "in_words": "One Al has 5 O at 1.85 to 1.91 Å and 1 F at 1.91 Å, and lies on a site of Ti, which in the perfect crystal has 6 neighbours at a mean 1.94 Å. One F has 1 Al at 1.91 Å, 1 Ti at 2.08 Å and 1 Ti at 2.27 Å, and lies 0.21 Å from a site of O, which in the perfect crystal has 3 neighbours at a mean 1.94 Å.", "nearest_atoms_Å": ["Al 0.00 -0.95 0.12", "F 0.00 0.95 -0.13", "O 0.00 -2.75 -0.30", "O 1.86 -0.87 0.47", "O -1.86 -0.87 0.47", "O 0.00 -0.81 -1.78", "O 0.00 -0.91 2.02", "Ti 0.00 3.01 0.12", "Ti 0.00 0.96 -2.41"]}, "Bader_charges_and_volumes_in_HSE06": "Al +2.61 e and 3.2 Å³; F -0.85 e and 12.7 Å³; the perfect host's O -1.23 e and 13.6 Å³; the perfect host's Ti +2.45 e and 6.8 Å³", "elastic_dipole_eV": {"HSE06": [-2.5, -3.2, -2.8, -0.1, 0.0, 0.0], "DD-r²SCAN": [-3.2, -3.9, -3.3, -0.2, 0.0, 0.0], "r²SCAN": [-3.0, -3.9, -3.3, -0.2, 0.0, 0.0]}, "relaxation_volume_Å3": {"HSE06": -2.3, "DD-r²SCAN": -2.7, "r²SCAN": -2.8}, "slopes_of_the_formation_energy": {"meV_per_%_of_biaxial_strain": {"(0 0 1)": {"HSE06": 16, "DD-r²SCAN": 24, "r²SCAN": 21}}, "meV_per_%_of_strain_under_uniaxial_stress": {"[1 0 0]": {"HSE06": 2, "DD-r²SCAN": 5, "r²SCAN": 3}, "[0 1 0]": {"HSE06": 11, "DD-r²SCAN": 14, "r²SCAN": 14}}}}], "agreement_of_the_methods": "Each of the defect's volumes and slopes has 3 methods. Of the 3 that aren't close to zero, they agree on every sign, and their range is a median 25% of the largest size.", "series_in_HSE06": {"hydrostatic_pressure": {"volume_change_%": [-1.5, 0.0, 1.5], "pressure_GPa": [3.09, 0.0, -2.93], "band_gap_eV": [3.703, 3.708, 3.711], "charge_0": {"change_in_formation_energy_meV": [-46, 0, 38], "mean_distance_from_Al_to_its_5_nearest_O_Å": [1.878, 1.888, 1.899], "mean_distance_from_F_to_its_1_nearest_Al_Å": [1.907, 1.912, 1.916]}}, "biaxial_strain_on_(0 0 1)": {"strain_%": [-2.0, -1.0, 0.0, 1.0, 2.0], "stress_GPa": [-6.25, -3.12, 0.0, 3.17, 6.36], "volume_change_per_unit_strain": 0.6, "band_gap_eV": [3.934, 3.819, 3.708, 3.61, 3.522], "charge_0": {"change_in_formation_energy_meV": [-58, -23, 0, 9, 1], "mean_distance_from_Al_to_its_5_nearest_O_Å": [1.879, 1.884, 1.888, 1.892, 1.898], "mean_distance_from_F_to_its_1_nearest_Al_Å": [1.866, 1.89, 1.912, 1.934, 1.948]}}, "uniaxial_stress_along_[1 0 0]_unless_another_is_named": {"strain_%": [-1.0, 0.0, 1.0], "stress_GPa": [-2.52, 0.0, 2.47], "volume_change_per_unit_strain": 0.24, "band_gap_eV": [3.755, 3.708, 3.671], "charge_0": {"direction": ["[0 1 0]", null, "[1 0 0]"], "change_in_formation_energy_meV": [-14, 0, 1], "mean_distance_from_Al_to_its_5_nearest_O_Å": [1.889, 1.888, 1.892], "mean_distance_from_F_to_its_1_nearest_Al_Å": [1.888, 1.912, 1.904]}}}, "run_times": ["HSE06 relaxation and search for lower states of the perfect supercell, in the DFT code (162 atoms): 39 s on one H200.", "HSE06 relaxation and search for lower states, in the DFT code (162 atoms): 38 s on one H100.", "HSE06 relaxations and searches for lower states under strain of the perfect supercell, in the DFT code, 3 runs (162 atoms): 61 to 113 s each on one H200.", "HSE06 relaxations and searches for lower states under strain of the perfect supercell, in the DFT code (162 atoms): 71 s on one H100.", "HSE06 relaxations and searches for lower states under strain, in the DFT code (162 atoms): 245 s on one H100.", "DD-r²SCAN relaxation and search for lower states of the perfect supercell, in the DFT code (162 atoms): 51 s on one H200.", "DD-r²SCAN relaxation and search for lower states, in the DFT code (162 atoms): 50 s on one H100.", "r²SCAN relaxation and search for lower states of the perfect supercell, in the DFT code (162 atoms): 199 s on 8 vCPUs (AMD EPYC).", "r²SCAN relaxation and search for lower states, in the DFT code (162 atoms): 488 s on 8 vCPUs (Intel Xeon)."]}